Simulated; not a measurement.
{"material": "Pm-3m TmTl(100) on Fd-3m MgAl₂O₄(100)", "family": "metals on semiconductors and insulators", "design": {"substrate": "MgAl2O4", "film": "TmTl", "fit": 1}, "method": "One abrupt interface between two stoichiometric slabs in vacuum, at 0 K, with the film strained to the substrate. Indices are on the axes of each space group's standard setting. Each crystal was relaxed beforehand in r²SCAN+rVV10 in VASP. The learned potential PET-MAD ranked its faces and endings, and with D3 chose the arrangement, and but for magnetic metals and some other magnets set the film's thinning and inner displacements and each slab's far face, which DFT holds as they are. r²SCAN+rVV10 in our DFT code (PAW, 480 eV, dipole correction) relaxed up to 6 Å on each side of the interface, and the same atoms of each slab alone, for up to three pairs of endings. The values are those of the pair with the highest work of separation less the cost of its two cuts, which is the potential's less what the bare slabs gain in DFT. That pair's bare substrate is then looked up in a table, made once beforehand, of the slabs that this library's calculations relaxed for the same cut of that face. The lowest in the same cell and on the same k-mesh is taken, unless one on another mesh, or in a smaller cell that tiles this one, is clearly lower. Any with more paired anions is passed over. The table's slab is run as it stands, in this cell and on this k-mesh, and here it's 0.81 J/m² lower than the search's own. So the work of separation, the substrate's bare levels and the dipole are that slab's. The bare film is the search's own, and may not be its lowest. The field that carries the joined cell's band edges to the interface is still fitted with the search's own slab. Band edges are those of the unstrained bulk crystals in HSE06, plus any spin–orbit shift, lined up by the atoms' potentials in each slab's middle, and followed to the interface along any field there.", "check_against_measurements": {"summary": "The barriers were compared with published measurements on 249 pairs, whatever face was measured and with a pair's two barriers related by its measured gap, and were 0.45 eV off for electrons and 0.53 for holes (root mean square), with the largest misses on wide gaps. Their differences between two substrates under one metal beat predicting none, though for electrons only narrowly without the gaps of over 5 eV, but those between two metals on one substrate didn't: they were 0.44 eV off against 0.38, though 70% of those measured at 0.2 eV or more had the right sign. The works were compared with those of 62 pairs, mostly from liquid drops on ceramics or glass and then raised by 28% (the median by which the solid metals' calculated surface energies exceed their liquids' measured surface tensions), and were 0.76 J/m² too high on average, most of all on nitrides, SiC and diamond, and their differences were worse than predicting none (1.04 against 0.54 J/m²). The dipole is unchecked. Where two metals' barriers were calculated to differ by 0.65 eV or more, the measured difference was typically a third of that, so a ranking of metals is the calculation's, and may not hold in real contacts. The 25 electron barriers that were calculated at 0.6 eV or less, with 1.5 eV or more for holes, were 0.5 eV too low on average. About a fifth of the library was added after this comparison: most of its magnets, ordered alloys and semimetals, every crystal of over 24 atoms, and those with Pr, Nd or a noble gas. Eleven electron barriers with those metals, seven of them Cr's, were then 0.77 eV off, or 0.43 without Cr on BN, which was 2.2 eV too low. Three more were stopped unfinished.", "properties": {"electron barrier": {"bar": "missed, with an error in a change of substrate of 0.63 eV, against a bar of 0.40 and 1.31 for predicting no change", "least_change_taken_as_resolved": "0.65 eV"}, "hole barrier": {"bar": "missed, with an error in a change of substrate of 0.80 eV, against a bar of 0.40 and 1.71 for predicting no change", "least_change_taken_as_resolved": "0.8 eV"}}, "failed": {"a barrier's change between two metals on one substrate": "an error of 0.44 eV, against a bar of 0.40 and 0.38 for predicting no change", "work of separation": "an error in a change of 1.04 J/m², against a bar of 0.45 and 0.54 for predicting no change"}}, "known_limit": "Against measurements of liquid metals on crystals with a gap, this method's works of separation did worse than predicting no change. They are those of ideal, clean faces, and can be many times the measured ones, above all on diamond, SiC and nitrides. Where our DFT code holds a lanthanide's 4f shell in the core, it uses pslibrary's PAW files with an added f projector. That projector was set by agreement with VASP, so a repeat in VASP isn't wholly independent. Our DFT code often warns that a k-mesh, which is shifted off Γ, lacks the crystal's symmetry. For 107 bulk crystals with that warning, the HSE06 gaps were within 0.1 eV of VASP's. Its effect on the slabs is untested.", "warnings": ["The 4f electrons of Tm are held in the core, as for a trivalent atom, by pslibrary's PAW files with an added f projector that was set by agreement with VASP.", "Nothing tests how far the two crystals would react in time, or whether this interface could be grown. Other faces, endings or oxygen contents can give very different values."], "caution": "Some of these results are doubtful; see the notes after them.", "substrate": {"formula": "MgAl2O4", "space_group": "Fd-3m", "lattice_lengths_A": [8.062, 8.062, 8.062], "face": "(100)", "cells_in_the_ending": 1, "outer_planes_before_relaxing": "AlO₂, Mg at 1.1 Å, Al₂O₄ at 2.1 Å (the cut goes through a plane of Al₂O₄, and leaves it partly filled, with AlO₂)", "on_the_relaxed_bare_face": "each element's outermost atom lies at a depth of 0.0 Å for O, 1.0 Å for Al and 1.2 Å for Mg", "hse06_gap_eV": 7.27, "r2scan_rvv10_gap_without_spin_orbit_coupling_eV": 6.22, "spin_orbit_coupling_included": false, "bare_ionisation_energy_eV": 8.99, "bare_electron_affinity_eV": 1.72}, "film": {"formula": "TmTl", "space_group": "Pm-3m", "lattice_lengths_A": [3.707, 3.707, 3.707], "face": "(100)", "cells_in_the_ending": 1, "outer_planes_before_relaxing": "Tm, Tl at 1.9 Å", "on_the_relaxed_bare_face": "each element's outermost atom lies at a depth of 0.0 Å for Tm and 1.9 Å for Tl", "note": "The lattice lengths are the unstrained crystal's, and the bare levels the strained film's.", "bare_work_function_eV": 3.5}, "fit": "5 cells of TmTl(100) on 2 of MgAl₂O₄(100), with [02-1] along [001], in 65.0 Å² and 166 atoms; the film is strained by −2.8% and −2.8% in the plane and +6.0% along its normal", "values": {"electron_barrier_eV": 2.41, "hole_barrier_eV": 4.86, "work_of_separation_J_per_m2": null, "shortest_distance_across_A": 2.15, "interface_dipole_eV": -0.63}, "standard_errors": {}, "definitions": {"electron_barrier_eV": "The substrate's conduction edge less the Fermi level.", "hole_barrier_eV": "The Fermi level less the substrate's valence edge.", "work_of_separation_J_per_m2": "The energy to part the interface into two relaxed slabs, with the film still strained.", "shortest_distance_across_A": "The shortest distance between an atom of the substrate and one of the film.", "interface_dipole_eV": "How far joining raises the film's levels against the substrate's, from where a common vacuum level puts them."}, "search": ["MgAl₂O₄ ends, before relaxing and in one cell of its face, in AlO₂, Mg at 1.1 Å, Al₂O₄ at 2.1 Å (the cut goes through a plane of Al₂O₄, and leaves it partly filled, with AlO₂)", "TmTl ends, before relaxing and in one cell of its face, in Tm, Tl at 1.9 Å", "the potential has no spin, and was given Y in place of Tm"], "other_endings": [], "bonding": "shortest distance across 2.15 Å (Tm–O, the film's atom first); contacts within 1.17 times their covalent radii and 0.7 Å of both atoms' shortest: Tm–O 13.8 per nm² at 2.15–2.34 Å, Tm–Al 3.1 per nm² at 2.89–3.14 Å, Tm–Mg 1.5 per nm² at 3.32 Å", "structure": {"cell_A": [[5.7, 5.7, 0.0], [-5.7, 5.7, 0.0], [0.0, 0.0, 48.0]], "symbols": "O Al O Mg O O Al Al O O Mg O O Al Al O O Mg O O Al Al O O Mg O O Al Al O O Mg O O Al Al O O Mg O O Al Al O O Mg O O Al Al O O Mg O O Al Al O O Mg O Al O O Al O Mg O O Al Al O O Mg O O Al Al O O Mg O O Al Al O O Mg O O Al Al O O Mg O O Al Al O O Mg O O Al Al O O Mg O O Al Al O O Mg O O Al Al O O Mg O Al O Tl Tm Tl Tm Tl Tm Tl Tm Tl Tm Tl Tm Tl Tm Tl Tm Tl Tm Tl Tm Tl Tm Tl Tm Tl Tm Tl Tm Tl Tm Tl Tm Tl Tm Tl Tm Tl Tm Tl Tm", "substrate_atoms": 126, "positions_from_the_learned_potential_A": [[1.28, 3.2, 6.8], [-0.04, 3.94, 7.43], [4.09, 4.57, 7.35], [2.75, 3.1, 7.97], [-0.09, 1.12, 9.04], [0.09, 4.37, 9.17], [-1.52, 5.61, 9.08], [-4.35, 5.75, 9.41], [2.71, 4.44, 9.42], [-2.92, 6.97, 9.15], [0.01, 2.7, 10.21], [-4.14, 5.78, 11.21], [-1.61, 5.71, 11.09], [-2.83, 7.15, 11.24], [2.83, 4.28, 11.26], [-1.58, 8.55, 11.34], [1.57, 2.84, 11.36], [-0.06, 5.7, 12.26], [2.85, 4.12, 13.15], [-2.85, 7.28, 13.15], [1.43, 2.85, 13.26], [-1.43, 8.55, 13.26], [0.0, 1.58, 13.37], [-0.0, 9.82, 13.37], [-2.85, 5.7, 14.27], [-1.27, 8.55, 15.17], [1.27, 2.85, 15.17], [-0.0, 4.28, 15.27], [0.0, 1.43, 15.27], [-4.43, 5.7, 15.38], [-1.27, 5.7, 15.38], [-2.85, 8.55, 16.28], [-0.0, 6.97, 17.18], [-0.0, 10.13, 17.18], [-1.43, 5.7, 17.29], [-4.28, 5.7, 17.29], [2.85, 4.43, 17.4], [-2.85, 6.97, 17.4], [-0.0, 8.55, 18.3], [-4.12, 5.7, 19.2], [-1.58, 5.7, 19.2], [-2.85, 7.13, 19.3], [2.85, 4.28, 19.3], [-1.58, 8.55, 19.41], [1.58, 2.85, 19.41], [-0.0, 11.36, 20.3], [2.85, 4.12, 21.23], [-2.84, 7.3, 21.22], [1.42, 2.87, 21.32], [-1.43, 8.56, 21.29], [-0.0, 1.58, 21.36], [-0.02, 4.11, 21.48], [-2.74, 5.69, 22.27], [-1.24, 8.49, 23.35], [1.25, 2.79, 23.24], [-0.07, 4.24, 23.45], [0.01, 1.37, 23.18], [-4.36, 5.71, 23.38], [-1.18, 5.74, 23.42], [-2.89, 8.26, 24.42], [0.2, 4.34, 25.38], [-3.71, 5.35, 25.05], [-4.04, 7.05, 25.73], [1.28, 8.9, 6.8], [-0.04, 9.64, 7.43], [-1.61, 4.57, 7.35], [-2.95, 3.1, 7.97], [-0.09, 6.82, 9.04], [0.09, 10.07, 9.17], [4.18, 5.61, 9.08], [1.35, 5.75, 9.41], [-2.99, 4.44, 9.42], [2.79, 6.97, 9.15], [0.01, 8.4, 10.21], [1.56, 5.78, 11.21], [4.09, 5.71, 11.09], [2.87, 7.15, 11.24], [-2.87, 4.28, 11.26], [-1.58, 2.85, 11.34], [1.57, 8.54, 11.36], [5.64, 5.7, 12.26], [-2.85, 4.12, 13.15], [2.85, 7.28, 13.15], [1.43, 8.55, 13.26], [-1.43, 2.85, 13.26], [0.0, 7.28, 13.37], [-0.0, 4.12, 13.37], [2.85, 5.7, 14.27], [-1.27, 2.85, 15.17], [1.27, 8.55, 15.17], [-0.0, 9.98, 15.27], [-0.0, 7.13, 15.27], [1.27, 5.7, 15.38], [4.43, 5.7, 15.38], [2.85, 8.55, 16.28], [-0.0, 1.27, 17.18], [-0.0, 4.43, 17.18], [4.28, 5.7, 17.29], [1.43, 5.7, 17.29], [-2.85, 4.43, 17.4], [2.85, 6.97, 17.4], [-0.0, 2.85, 18.3], [1.58, 5.7, 19.2], [4.12, 5.7, 19.2], [2.85, 7.13, 19.3], [-2.85, 4.28, 19.3], [-1.58, 2.85, 19.41], [1.58, 8.55, 19.41], [0.0, 5.65, 20.29], [-2.85, 4.11, 21.21], [2.85, 7.27, 21.22], [1.43, 8.56, 21.31], [-1.43, 2.84, 21.31], [-0.0, 7.28, 21.35], [-0.02, 9.8, 21.47], [2.94, 5.69, 22.34], [-1.28, 2.77, 23.32], [1.26, 8.49, 23.22], [-0.03, 9.97, 23.44], [0.02, 7.06, 23.15], [1.31, 5.69, 23.46], [4.54, 5.72, 23.44], [2.8, 8.41, 24.47], [0.4, 10.1, 25.41], [1.73, 5.36, 25.22], [1.66, 7.17, 25.71], [-0.33, 2.26, 41.2], [-1.47, 4.54, 39.33], [-0.33, 2.27, 37.35], [-1.47, 4.54, 35.3], [-0.33, 2.26, 33.34], [-1.52, 4.56, 31.28], [-0.41, 2.45, 29.16], [-1.33, 4.63, 26.9], [-2.61, 6.82, 41.2], [1.95, 3.4, 39.33], [-2.61, 6.83, 37.35], [1.95, 3.4, 35.3], [-2.61, 6.82, 33.34], [1.96, 3.39, 31.21], [-2.38, 6.84, 29.09], [1.88, 3.2, 27.18], [4.23, 4.54, 41.2], [3.09, 6.82, 39.33], [4.24, 4.55, 37.35], [3.09, 6.82, 35.3], [4.23, 4.54, 33.34], [3.09, 6.8, 31.25], [4.24, 4.34, 29.13], [2.98, 6.75, 27.49], [1.95, 9.1, 41.2], [-4.89, 5.68, 39.33], [1.95, 9.11, 37.35], [-4.89, 5.68, 35.3], [1.95, 9.1, 33.34], [-4.91, 5.72, 31.24], [1.93, 9.16, 29.12], [-4.97, 5.82, 27.47], [0.81, 5.68, 41.2], [-0.33, 7.96, 39.33], [0.81, 5.69, 37.35], [-0.33, 7.96, 35.3], [0.81, 5.68, 33.34], [-0.28, 7.95, 31.27], [0.66, 5.69, 29.13], [-0.02, 8.34, 26.66]], "relaxed_positions_A": [[1.28, 3.2, 6.8], [-0.04, 3.94, 7.43], [4.09, 4.57, 7.35], [2.75, 3.1, 7.97], [-0.09, 1.12, 9.04], [0.09, 4.37, 9.17], [-1.52, 5.61, 9.08], [-4.35, 5.75, 9.41], [2.71, 4.44, 9.42], [-2.92, 6.97, 9.15], [0.01, 2.7, 10.21], [-4.14, 5.78, 11.21], [-1.61, 5.71, 11.09], [-2.83, 7.15, 11.24], [2.83, 4.28, 11.26], [-1.58, 8.55, 11.34], [1.57, 2.84, 11.36], [-0.06, 5.7, 12.26], [2.85, 4.12, 13.15], [-2.85, 7.28, 13.15], [1.43, 2.85, 13.26], [-1.43, 8.55, 13.26], [0.0, 1.58, 13.37], [0.0, 9.82, 13.37], [-2.85, 5.7, 14.27], [-1.27, 8.55, 15.17], [1.27, 2.85, 15.17], [0.0, 4.28, 15.27], [0.0, 1.43, 15.27], [-4.43, 5.7, 15.38], [-1.27, 5.7, 15.38], [-2.85, 8.55, 16.28], [0.0, 6.97, 17.18], [0.0, 10.13, 17.18], [-1.43, 5.7, 17.29], [-4.28, 5.7, 17.29], [2.85, 4.43, 17.4], [-2.85, 6.97, 17.4], [0.0, 8.55, 18.3], [-4.12, 5.7, 19.2], [-1.58, 5.7, 19.2], [-2.85, 7.13, 19.3], [2.85, 4.28, 19.3], [-1.58, 8.55, 19.41], [1.58, 2.85, 19.41], [0.0, 11.41, 20.32], [2.85, 4.14, 21.21], [-2.85, 7.28, 21.21], [1.43, 2.87, 21.32], [-1.42, 8.55, 21.3], [0.0, 1.59, 21.44], [0.01, 4.12, 21.45], [-2.81, 5.69, 22.32], [-1.28, 8.56, 23.2], [1.3, 2.86, 23.24], [-0.03, 4.29, 23.38], [0.03, 1.44, 23.32], [-4.44, 5.69, 23.38], [-1.25, 5.67, 23.42], [-2.79, 8.46, 24.36], [0.17, 4.36, 25.36], [-4.19, 5.59, 25.23], [-5.4, 7.04, 25.31], [1.28, 8.9, 6.8], [-0.04, 9.64, 7.43], [-1.61, 4.57, 7.35], [-2.95, 3.1, 7.97], [-0.09, 6.82, 9.04], [0.09, 10.07, 9.17], [4.18, 5.61, 9.08], [1.35, 5.75, 9.41], [-2.99, 4.44, 9.42], [2.79, 6.97, 9.15], [0.01, 8.4, 10.21], [1.56, 5.78, 11.21], [4.09, 5.71, 11.09], [2.87, 7.15, 11.24], [-2.87, 4.28, 11.26], [-1.58, 2.85, 11.34], [1.57, 8.54, 11.36], [5.64, 5.7, 12.26], [-2.85, 4.12, 13.15], [2.85, 7.28, 13.15], [1.43, 8.55, 13.26], [-1.43, 2.85, 13.26], [0.0, 7.28, 13.37], [0.0, 4.12, 13.37], [2.85, 5.7, 14.27], [-1.27, 2.85, 15.17], [1.27, 8.55, 15.17], [0.0, 9.98, 15.27], [0.0, 7.13, 15.27], [1.27, 5.7, 15.38], [4.43, 5.7, 15.38], [2.85, 8.55, 16.28], [0.0, 1.27, 17.18], [0.0, 4.43, 17.18], [4.28, 5.7, 17.29], [1.43, 5.7, 17.29], [-2.85, 4.43, 17.4], [2.85, 6.97, 17.4], [0.0, 2.85, 18.3], [1.58, 5.7, 19.2], [4.12, 5.7, 19.2], [2.85, 7.13, 19.3], [-2.85, 4.28, 19.3], [-1.58, 2.85, 19.41], [1.58, 8.55, 19.41], [-0.0, 5.7, 20.32], [-2.85, 4.11, 21.21], [2.85, 7.27, 21.22], [1.43, 8.54, 21.33], [-1.43, 2.85, 21.33], [-0.0, 7.28, 21.43], [-0.0, 9.82, 21.42], [2.84, 5.71, 22.36], [-1.27, 2.84, 23.28], [1.27, 8.54, 23.24], [-0.01, 9.96, 23.31], [-0.08, 7.11, 23.35], [1.26, 5.74, 23.5], [4.45, 5.73, 23.46], [2.82, 8.59, 24.47], [0.11, 10.05, 25.25], [1.3, 5.87, 25.38], [-0.14, 7.05, 25.32], [-0.69, 3.04, 40.66], [-1.83, 5.32, 38.79], [-0.69, 3.04, 36.81], [-1.83, 5.32, 34.76], [-0.69, 3.04, 32.8], [-1.91, 5.3, 30.91], [-0.78, 3.22, 28.98], [-1.51, 5.42, 26.29], [-2.97, 7.6, 40.66], [1.59, 4.18, 38.79], [-2.97, 7.6, 36.81], [1.59, 4.18, 34.76], [-2.97, 7.6, 32.8], [1.7, 4.16, 30.7], [-2.77, 7.48, 28.81], [1.01, 2.86, 26.65], [3.87, 5.32, 40.66], [2.73, 7.6, 38.79], [3.87, 5.32, 36.81], [2.73, 7.6, 34.76], [3.87, 5.32, 32.8], [2.7, 7.53, 30.93], [3.98, 5.18, 28.75], [2.61, 7.63, 27.63], [1.59, 9.88, 40.66], [-5.25, 6.46, 38.79], [1.59, 9.88, 36.81], [-5.25, 6.46, 34.76], [1.59, 9.88, 32.8], [-5.29, 6.59, 30.71], [1.58, 10.19, 28.76], [-7.18, 5.83, 25.66], [0.45, 6.46, 40.66], [-0.69, 8.74, 38.79], [0.45, 6.46, 36.81], [-0.69, 8.74, 34.76], [0.45, 6.46, 32.8], [-0.58, 8.76, 30.79], [0.28, 6.27, 28.88], [-0.47, 8.62, 26.76]], "largest_force_eV_per_A": 0.059}, "notes_on_the_results": {"warnings": ["MgAl₂O₄'s bare levels, and so the dipole, are those of its partly filled plane, and may be far from a real surface's. So may the line-up, where the crystals hardly bond.", "The joined cell has rearranged, moving an atom of O in MgAl₂O₄ by 3.0 Å and an atom of Tm in TmTl by 2.4 Å, and another search could end elsewhere.", "The crystals have begun to react or mix, and the values include that. These atoms have lost at least half of their shortest bonds to their own crystal, and are bonded to the other: 1 Tm of TmTl (from Tl to O).", "Alone, the slab of MgAl₂O₄ has rearranged, moving an atom of O by 2.8 Å. Its bare levels are that slab's, and the work is measured against it.", "The method joins the film to the table's slab again only where under 0.5 J/m² of work is left, so this joined cell is the search's own, and may not be the lowest. A lower one would have a higher work, and could have another line-up and dipole.", "The comparison with measurements had each search's own bare slabs and joined cell, so it doesn't test a work that is found this way."], "why_null": "Values of work_of_separation_J_per_m2 that aren't known to be sound are left out."}, "run_times": ["structure search with the learned potential PET-MAD and D3 (166 atoms): 582 s on 16 vCPUs (AMD EPYC).", "r²SCAN+rVV10 potentials and edges of a bulk crystal in our DFT code (14 atoms): 4 s on 16 vCPUs (AMD EPYC).", "HSE06 band edges of a bulk crystal in our DFT code (14 atoms): 11 s on 16 vCPUs (Intel Xeon).", "r²SCAN+rVV10 relaxation of a slab in our DFT code, 4 runs (40 to 166 atoms): 44 to 1,060 s each on 16 vCPUs (Intel Xeon).", "r²SCAN+rVV10 single point of a slab in our DFT code, 3 runs (40 to 166 atoms): 52 to 318 s each on 16 vCPUs (Intel Xeon).", "r²SCAN+rVV10 single point of the table's slab in our DFT code (126 atoms): 104 s on 16 vCPUs (Intel Xeon).", "HSE06 band edges of MgAl₂O₄, at listed points and over the zone, in our DFT code (14 atoms): 17 s on 16 vCPUs (AMD EPYC)."]}